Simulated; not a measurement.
{"material": "Pm-3m Ba₃SnO(111) on P2₁/c BaO₂H₂(001)", "family": "metals on semiconductors and insulators", "design": {"substrate": "BaO2H2", "film": "Ba3SnO", "fit": 1}, "method": "One abrupt interface between two stoichiometric slabs in vacuum, at 0 K, with the film strained to the substrate. Indices are on the axes of each space group's standard setting. Each crystal was relaxed beforehand in r²SCAN+rVV10 in VASP. The learned potential PET-MAD ranked its faces and endings, and with D3 chose the arrangement, and but for magnetic metals and some other magnets set the film's thinning and inner displacements and each slab's far face, which DFT holds as they are. r²SCAN+rVV10 in our DFT code (PAW, 480 eV, dipole correction) relaxed up to 6 Å on each side of the interface, and the same atoms of each slab alone, for up to three pairs of endings. The values are those of the pair with the highest work of separation less the cost of its two cuts, which is the potential's less what the bare slabs gain in DFT. Band edges are those of the unstrained bulk crystals in HSE06, plus any spin–orbit shift from r²SCAN in VASP, lined up by the atoms' potentials in each slab's middle, and followed to the interface along any field there.", "check_against_measurements": {"summary": "The barriers were compared with published measurements on 249 pairs, whatever face was measured and with a pair's two barriers related by its measured gap, and were 0.45 eV off for electrons and 0.53 for holes (root mean square), with the largest misses on wide gaps. Their differences between two substrates under one metal beat predicting none, though for electrons only narrowly without the gaps of over 5 eV, but those between two metals on one substrate didn't: they were 0.44 eV off against 0.38, though 70% of those measured at 0.2 eV or more had the right sign. The works were compared with those of 62 pairs, mostly from liquid drops on ceramics or glass and then raised by 28% (the median by which the solid metals' calculated surface energies exceed their liquids' measured surface tensions), and were 0.76 J/m² too high on average, most of all on nitrides, SiC and diamond, and their differences were worse than predicting none (1.04 against 0.54 J/m²). The dipole is unchecked. Where two metals' barriers were calculated to differ by 0.65 eV or more, the measured difference was typically a third of that, so a ranking of metals is the calculation's, and may not hold in real contacts. The 25 electron barriers that were calculated at 0.6 eV or less, with 1.5 eV or more for holes, were 0.5 eV too low on average. About a fifth of the library was added after this comparison: most of its magnets, ordered alloys and semimetals, every crystal of over 24 atoms, and those with Pr, Nd or a noble gas. Eleven electron barriers with those metals, seven of them Cr's, were then 0.77 eV off, or 0.43 without Cr on BN, which was 2.2 eV too low. Three more were stopped unfinished.", "properties": {"electron barrier": {"bar": "missed, with an error in a change of substrate of 0.63 eV, against a bar of 0.40 and 1.31 for predicting no change", "least_change_taken_as_resolved": "0.65 eV"}, "hole barrier": {"bar": "missed, with an error in a change of substrate of 0.80 eV, against a bar of 0.40 and 1.71 for predicting no change", "least_change_taken_as_resolved": "0.8 eV"}}, "failed": {"a barrier's change between two metals on one substrate": "an error of 0.44 eV, against a bar of 0.40 and 0.38 for predicting no change", "work of separation": "an error in a change of 1.04 J/m², against a bar of 0.45 and 0.54 for predicting no change"}}, "known_limit": "Against measurements of liquid metals on crystals with a gap, this method's works of separation did worse than predicting no change. They are those of ideal, clean faces, and can be many times the measured ones, above all on diamond, SiC and nitrides.", "warnings": ["Only those faces of BaO₂H₂ that have small cells were tried, so it may have one of lower energy.", "Nothing tests how far the two crystals would react in time, or whether this interface could be grown. Other faces, endings or oxygen contents can give very different values."], "caution": "Some of these results are doubtful; see the notes after them.", "substrate": {"formula": "BaO2H2", "space_group": "P2_1/c", "lattice_lengths_A": [6.698, 7.79, 10.963], "face": "(001)", "cells_in_the_ending": 1, "outer_planes_before_relaxing": "BaO, BaO₂H₃ at 0.7 Å, O at 0.9 Å, H at 1.5 Å", "on_the_relaxed_bare_face": "each element's outermost atom lies at a depth of 0.0 Å for H, 0.6 Å for Ba and 0.6 Å for O", "hse06_gap_eV": 6.48, "r2scan_rvv10_gap_without_spin_orbit_coupling_eV": 5.38, "spin_orbit_coupling_included": true, "bare_ionisation_energy_eV": 5.84, "bare_electron_affinity_eV": -0.64}, "film": {"formula": "Ba3SnO", "space_group": "Pm-3m", "lattice_lengths_A": [5.438, 5.438, 5.438], "face": "(111)", "cells_in_the_ending": 1, "outer_planes_before_relaxing": "O, Ba₃Sn at 1.6 Å", "on_the_relaxed_bare_face": "each element's outermost atom lies at a depth of 0.0 Å for O, 0.3 Å for Ba and 1.1 Å for Sn", "note": "The lattice lengths are the unstrained crystal's, and the bare levels the strained film's.", "bare_work_function_eV": 2.69}, "fit": "2 cells of Ba₃SnO(111) on 2 of BaO₂H₂(001), with [10-1] along [010], in 104.4 Å² and 200 atoms; the film is strained by +1.3% and +0.6% in the plane and −0.4% along its normal", "values": {"electron_barrier_eV": 2.01, "hole_barrier_eV": 4.47, "work_of_separation_J_per_m2": 1.04, "shortest_distance_across_A": 1.81, "interface_dipole_eV": 1.32}, "standard_errors": {"electron_barrier_eV": 0.14, "hole_barrier_eV": 0.14, "interface_dipole_eV": 0.14}, "definitions": {"electron_barrier_eV": "The substrate's conduction edge less the Fermi level.", "hole_barrier_eV": "The Fermi level less the substrate's valence edge.", "work_of_separation_J_per_m2": "The energy to part the interface into two relaxed slabs, with the film still strained.", "shortest_distance_across_A": "The shortest distance between an atom of the substrate and one of the film.", "interface_dipole_eV": "How far joining raises the film's levels against the substrate's, from where a common vacuum level puts them.", "standard_errors": "Rough allowances for tied endings, a field in a slab, charge in r²SCAN's bands or a semimetal's gap on the k-mesh. They aren't statistical, and leave out the method's own error."}, "search": ["the learned potential PET-MAD, with D3's dispersion, relaxed 32 placings of 2 pairs of endings, and has a work of separation of 0.99 J/m² for this one", "BaO₂H₂ ends, before relaxing and in one cell of its face, in BaO, BaO₂H₃ at 0.7 Å, O at 0.9 Å, H at 1.5 Å", "Ba₃SnO ends, before relaxing and in one cell of its face, in O, Ba₃Sn at 1.6 Å"], "other_endings": ["in the same DFT with Ba₃SnO ending in Ba₃Sn, O at 1.6 Å, which ranks 0.14 J/m² behind: electron barrier 1.25 eV, hole barrier 5.23 eV, dipole +1.98 eV and work of separation 0.90 J/m², with a bare work function of 2.59 eV for Ba₃SnO and Ba–O nearest across (its joined cell's furthest atom, of O, moved 2.27 Å; less sure, for a field in a slab, a rearranged joined cell and a rearranged bare slab)"], "bonding": "shortest distance across 1.81 Å (O–H, the film's atom first); contacts within 1.17 times their covalent radii and 0.7 Å of both atoms' shortest: O–Ba 1.0 per nm² at 2.53 Å, Ba–O 9.6 per nm² at 2.68–3.25 Å, Sn–Ba 1.0 per nm² at 3.59 Å", "structure": {"cell_A": [[0.0, 7.79, 0.0], [-13.397, 0.0, 0.0], [0.0, 0.0, 43.2]], "symbols": "Ba O H O H O Ba H O H H O H Ba O H O H O Ba Ba O H O H O Ba H O H H O H Ba O H O H O Ba Ba O H O H O Ba H O H H O H Ba O H O H O Ba Ba O H O H O Ba H O H H O H Ba O H O H O Ba Ba O H O H O Ba H O H H O H Ba O H O H O Ba Ba O H O H O Ba H O H H O H Ba O H O H O Ba Ba O H O H O Ba H O H H O H Ba O H O H O Ba Ba O H O H O Ba H O H H O H Ba O H O H O Ba Ba Ba Ba Sn O Ba Ba Ba Sn O Ba Ba Ba Sn O Ba Ba Ba Sn O Ba Ba Ba Sn O Ba Ba Ba Sn O Ba Ba Ba Sn O Ba Ba Ba Sn O", "substrate_atoms": 160, "positions_from_the_learned_potential_A": [[-6.4, 3.86, 6.95], [-1.62, 5.3, 7.41], [-4.29, 5.72, 7.21], [-3.87, 3.45, 7.22], [-3.07, 4.01, 7.12], [-4.88, 6.32, 7.68], [-3.27, 0.97, 7.58], [-2.2, 5.84, 7.96], [-0.71, 1.44, 7.51], [-6.56, 1.23, 7.94], [-3.68, 6.61, 8.86], [-2.86, 6.79, 9.38], [-1.41, 2.0, 9.28], [-0.14, 6.75, 9.45], [-5.2, 1.17, 9.43], [-0.58, 3.7, 9.59], [-6.34, 3.96, 9.61], [-5.61, 2.04, 9.53], [-2.06, 2.25, 9.96], [-3.74, 4.28, 10.12], [-3.46, 0.4, 11.5], [-5.2, 6.21, 11.65], [-1.61, 6.04, 12.0], [-0.85, 0.05, 12.01], [-6.64, 7.48, 12.03], [-1.99, 5.15, 12.13], [-0.37, 2.77, 12.15], [-5.79, 5.74, 12.27], [-4.4, 2.83, 12.35], [-3.58, 2.74, 12.91], [-0.7, 5.05, 13.33], [-6.58, 4.96, 13.89], [-5.18, 2.05, 13.97], [-3.91, 5.03, 14.09], [-2.29, 2.64, 14.11], [-4.34, 0.31, 14.21], [-3.43, 7.74, 14.23], [-2.67, 1.75, 14.23], [-5.79, 1.57, 14.57], [-0.82, 7.4, 14.8], [-0.51, 3.5, 16.07], [-2.24, 5.47, 16.29], [-5.36, 5.64, 16.63], [-4.6, 3.85, 16.63], [-3.69, 4.21, 16.66], [-5.74, 6.54, 16.75], [-4.12, 1.13, 16.77], [-2.85, 5.94, 16.89], [-1.45, 1.07, 16.98], [-0.64, 1.15, 17.53], [-4.45, 6.64, 17.95], [-3.63, 6.72, 18.51], [-2.24, 1.85, 18.59], [-0.97, 6.66, 18.71], [-6.04, 1.25, 18.73], [-1.39, 3.58, 18.83], [-0.48, 3.94, 18.85], [-6.42, 2.15, 18.86], [-2.82, 2.31, 19.23], [-4.53, 4.29, 19.34], [-4.26, 0.34, 20.7], [-6.03, 5.8, 21.11], [-2.18, 6.05, 21.4], [-1.57, 0.29, 21.38], [-0.68, 7.71, 21.31], [-2.81, 5.32, 21.29], [-1.17, 3.06, 21.42], [-6.59, 6.54, 21.39], [-5.04, 2.82, 21.51], [-4.27, 2.61, 22.09], [-0.54, 5.31, 24.36], [-0.16, 5.9, 23.68], [-5.86, 2.48, 23.25], [-4.59, 4.93, 23.22], [-2.96, 2.5, 23.25], [-4.72, 0.46, 24.14], [-4.9, 7.54, 23.49], [-3.41, 2.3, 24.1], [-6.5, 2.8, 23.9], [-2.08, 7.74, 23.95], [-13.1, 3.86, 6.95], [-8.31, 5.3, 7.41], [-10.98, 5.72, 7.21], [-10.57, 3.45, 7.22], [-9.77, 4.01, 7.12], [-11.58, 6.32, 7.68], [-9.96, 0.97, 7.58], [-8.9, 5.84, 7.96], [-7.4, 1.44, 7.51], [-13.26, 1.23, 7.94], [-10.38, 6.61, 8.86], [-9.55, 6.79, 9.38], [-8.11, 2.0, 9.28], [-6.84, 6.75, 9.45], [-11.9, 1.17, 9.43], [-7.28, 3.7, 9.59], [-13.04, 3.96, 9.61], [-12.31, 2.04, 9.53], [-8.76, 2.25, 9.96], [-10.44, 4.28, 10.12], [-10.16, 0.4, 11.5], [-11.89, 6.21, 11.65], [-8.31, 6.04, 12.0], [-7.55, 0.05, 12.01], [-13.34, 7.48, 12.03], [-8.69, 5.15, 12.13], [-7.06, 2.77, 12.15], [-12.49, 5.74, 12.27], [-11.09, 2.83, 12.35], [-10.28, 2.74, 12.91], [-7.39, 5.05, 13.33], [-13.28, 4.96, 13.89], [-11.88, 2.05, 13.97], [-10.61, 5.03, 14.09], [-8.99, 2.64, 14.11], [-11.03, 0.31, 14.21], [-10.12, 7.74, 14.23], [-9.37, 1.75, 14.23], [-12.49, 1.57, 14.57], [-7.52, 7.4, 14.8], [-7.21, 3.5, 16.07], [-8.94, 5.47, 16.29], [-12.06, 5.64, 16.63], [-11.3, 3.85, 16.63], [-10.39, 4.21, 16.66], [-12.44, 6.54, 16.75], [-10.82, 1.13, 16.77], [-9.54, 5.94, 16.89], [-8.15, 1.07, 16.98], [-7.33, 1.15, 17.53], [-11.15, 6.64, 17.95], [-10.33, 6.72, 18.51], [-8.94, 1.85, 18.59], [-7.66, 6.66, 18.71], [-12.74, 1.25, 18.73], [-8.09, 3.58, 18.83], [-7.18, 3.94, 18.85], [-13.12, 2.15, 18.86], [-9.5, 2.34, 19.22], [-11.26, 4.31, 19.37], [-10.86, 0.45, 20.7], [-12.66, 6.21, 20.9], [-8.74, 6.3, 21.3], [-7.77, 0.41, 21.19], [-7.25, 0.82, 20.47], [-9.3, 5.53, 21.14], [-7.77, 3.38, 21.44], [-13.17, 6.05, 21.72], [-11.94, 2.88, 21.63], [-11.28, 2.63, 22.3], [-7.11, 4.69, 24.5], [-6.9, 5.47, 25.04], [-0.6, 2.34, 24.74], [-11.05, 5.1, 23.15], [-9.64, 2.64, 23.23], [-10.53, 0.81, 23.59], [-10.48, 7.63, 23.55], [-9.62, 2.61, 24.2], [-0.28, 1.56, 25.22], [-7.77, 0.34, 23.82], [-5.33, 3.14, 36.25], [-2.0, 1.2, 36.25], [-5.33, 7.06, 36.25], [-1.99, 5.11, 36.17], [-4.22, 1.21, 35.02], [-3.09, 7.04, 33.15], [-6.46, 1.22, 33.15], [-3.07, 3.19, 33.15], [-6.45, 5.11, 33.37], [-1.98, 5.11, 31.64], [-0.7, 3.01, 30.25], [-4.18, 4.98, 29.86], [-0.79, 6.89, 29.74], [-4.21, 1.19, 30.25], [-6.45, 5.12, 28.58], [-5.65, 3.1, 26.41], [-2.22, 1.61, 27.21], [-5.29, 7.0, 26.63], [-2.15, 5.22, 26.91], [-4.13, 1.24, 25.74], [-12.03, 7.04, 36.25], [-8.7, 5.1, 36.25], [-12.03, 3.17, 36.25], [-8.68, 1.22, 36.17], [-10.92, 5.1, 35.02], [-9.79, 3.14, 33.15], [-13.16, 5.11, 33.15], [-9.77, 7.09, 33.15], [-13.15, 1.21, 33.37], [-8.68, 1.21, 31.64], [-7.39, 7.07, 29.99], [-10.89, 1.02, 29.88], [-7.57, 3.19, 29.98], [-10.93, 5.07, 30.22], [-13.18, 1.26, 28.66], [-12.07, 7.28, 25.95], [-8.85, 5.2, 26.92], [-12.17, 3.27, 26.85], [-8.7, 1.22, 27.22], [-10.98, 5.09, 25.73]], "relaxed_positions_A": [[-6.4, 3.86, 6.95], [-1.62, 5.3, 7.41], [-4.29, 5.72, 7.21], [-3.87, 3.45, 7.22], [-3.07, 4.01, 7.12], [-4.88, 6.32, 7.68], [-3.27, 0.97, 7.58], [-2.2, 5.84, 7.96], [-0.71, 1.44, 7.51], [-6.56, 1.23, 7.94], [-3.68, 6.61, 8.86], [-2.86, 6.79, 9.38], [-1.41, 2.0, 9.28], [-0.14, 6.75, 9.45], [-5.2, 1.17, 9.43], [-0.58, 3.7, 9.59], [-6.34, 3.96, 9.61], [-5.61, 2.04, 9.53], [-2.06, 2.25, 9.96], [-3.74, 4.28, 10.12], [-3.46, 0.4, 11.5], [-5.2, 6.21, 11.65], [-1.61, 6.04, 12.0], [-0.85, 0.05, 12.01], [-6.64, 7.48, 12.03], [-1.99, 5.15, 12.13], [-0.37, 2.77, 12.15], [-5.79, 5.74, 12.27], [-4.4, 2.83, 12.35], [-3.58, 2.74, 12.91], [-0.7, 5.05, 13.33], [-6.58, 4.96, 13.89], [-5.18, 2.05, 13.97], [-3.91, 5.03, 14.09], [-2.29, 2.64, 14.11], [-4.34, 0.31, 14.21], [-3.43, 7.74, 14.23], [-2.67, 1.75, 14.23], [-5.79, 1.57, 14.57], [-0.82, 7.4, 14.8], [-0.51, 3.5, 16.07], [-2.24, 5.47, 16.29], [-5.36, 5.64, 16.63], [-4.6, 3.85, 16.63], [-3.69, 4.21, 16.66], [-5.74, 6.54, 16.75], [-4.12, 1.13, 16.77], [-2.85, 5.94, 16.89], [-1.45, 1.07, 16.98], [-0.64, 1.15, 17.53], [-4.45, 6.64, 17.95], [-3.63, 6.72, 18.51], [-2.24, 1.85, 18.59], [-0.97, 6.66, 18.71], [-6.04, 1.25, 18.73], [-1.39, 3.58, 18.83], [-0.48, 3.94, 18.85], [-6.42, 2.15, 18.86], [-2.83, 2.33, 19.2], [-4.55, 4.29, 19.37], [-4.27, 0.35, 20.74], [-6.03, 5.84, 21.05], [-2.22, 6.06, 21.36], [-1.62, 0.24, 21.32], [-0.72, 7.66, 21.31], [-2.79, 5.27, 21.31], [-1.21, 3.02, 21.43], [-6.62, 6.55, 21.37], [-5.06, 2.8, 21.47], [-4.32, 2.6, 22.1], [-0.52, 5.45, 24.35], [-0.07, 6.02, 23.7], [-5.82, 2.42, 23.33], [-4.6, 4.92, 23.22], [-3.02, 2.48, 23.22], [-4.7, 0.44, 24.15], [-4.87, 7.53, 23.47], [-3.44, 2.26, 24.08], [-6.51, 2.8, 23.89], [-2.09, 7.74, 23.96], [-13.1, 3.86, 6.95], [-8.31, 5.3, 7.41], [-10.98, 5.72, 7.21], [-10.57, 3.45, 7.22], [-9.77, 4.01, 7.12], [-11.58, 6.32, 7.68], [-9.96, 0.97, 7.58], [-8.9, 5.84, 7.96], [-7.4, 1.44, 7.51], [-13.26, 1.23, 7.94], [-10.38, 6.61, 8.86], [-9.55, 6.79, 9.38], [-8.11, 2.0, 9.28], [-6.84, 6.75, 9.45], [-11.9, 1.17, 9.43], [-7.28, 3.7, 9.59], [-13.04, 3.96, 9.61], [-12.31, 2.04, 9.53], [-8.76, 2.25, 9.96], [-10.44, 4.28, 10.12], [-10.16, 0.4, 11.5], [-11.89, 6.21, 11.65], [-8.31, 6.04, 12.0], [-7.55, 0.05, 12.01], [-13.34, 7.48, 12.03], [-8.69, 5.15, 12.13], [-7.06, 2.77, 12.15], [-12.49, 5.74, 12.27], [-11.09, 2.83, 12.35], [-10.28, 2.74, 12.91], [-7.39, 5.05, 13.33], [-13.28, 4.96, 13.89], [-11.88, 2.05, 13.97], [-10.61, 5.03, 14.09], [-8.99, 2.64, 14.11], [-11.03, 0.31, 14.21], [-10.12, 7.74, 14.23], [-9.37, 1.75, 14.23], [-12.49, 1.57, 14.57], [-7.52, 7.4, 14.8], [-7.21, 3.5, 16.07], [-8.94, 5.47, 16.29], [-12.06, 5.64, 16.63], [-11.3, 3.85, 16.63], [-10.39, 4.21, 16.66], [-12.44, 6.54, 16.75], [-10.82, 1.13, 16.77], [-9.54, 5.94, 16.89], [-8.15, 1.07, 16.98], [-7.33, 1.15, 17.53], [-11.15, 6.64, 17.95], [-10.33, 6.72, 18.51], [-8.94, 1.85, 18.59], [-7.66, 6.66, 18.71], [-12.74, 1.25, 18.73], [-8.09, 3.58, 18.83], [-7.18, 3.94, 18.85], [-13.12, 2.15, 18.86], [-9.52, 2.35, 19.19], [-11.27, 4.31, 19.42], [-10.86, 0.44, 20.72], [-12.66, 6.2, 20.9], [-8.76, 6.25, 21.3], [-7.84, 0.41, 21.16], [-7.27, 0.8, 20.48], [-9.3, 5.47, 21.11], [-7.76, 3.32, 21.46], [-13.16, 6.08, 21.73], [-11.97, 2.84, 21.63], [-11.33, 2.6, 22.33], [-7.13, 4.68, 24.54], [-6.87, 5.47, 25.03], [-0.75, 2.46, 24.77], [-11.05, 5.07, 23.16], [-9.66, 2.58, 23.21], [-10.41, 0.81, 23.5], [-10.46, 7.62, 23.45], [-9.54, 2.61, 24.18], [-0.32, 1.68, 25.16], [-7.75, 0.3, 23.85], [-5.33, 3.22, 36.24], [-1.99, 1.27, 36.24], [-5.32, 7.14, 36.24], [-1.98, 5.19, 36.17], [-4.22, 1.28, 35.01], [-3.08, 7.11, 33.14], [-6.45, 1.29, 33.14], [-3.07, 3.26, 33.15], [-6.44, 5.18, 33.37], [-1.97, 5.18, 31.64], [-0.7, 3.18, 30.18], [-4.2, 5.09, 29.89], [-0.79, 7.02, 29.71], [-4.21, 1.27, 30.27], [-6.45, 5.19, 28.58], [-5.69, 3.05, 26.43], [-2.21, 1.67, 27.2], [-5.24, 6.97, 26.66], [-2.11, 5.27, 26.94], [-4.11, 1.23, 25.66], [-12.02, 7.11, 36.24], [-8.69, 5.17, 36.24], [-12.02, 3.24, 36.24], [-8.68, 1.29, 36.17], [-10.91, 5.18, 35.01], [-9.78, 3.21, 33.14], [-13.15, 5.19, 33.14], [-9.77, 7.16, 33.15], [-13.14, 1.29, 33.37], [-8.67, 1.29, 31.64], [-7.44, 7.17, 29.95], [-10.9, 1.12, 29.88], [-7.56, 3.24, 29.96], [-10.89, 5.12, 30.28], [-13.19, 1.38, 28.66], [-12.03, 7.41, 25.81], [-8.85, 5.27, 26.98], [-12.16, 3.36, 26.82], [-8.74, 1.29, 27.16], [-10.94, 5.17, 25.69]], "largest_force_eV_per_A": 0.029}, "notes_on_the_results": {"warnings": ["Ba₃SnO has few states at its Fermi level, which its faces, strain or doping can therefore move, and it's calculated without spin–orbit coupling. On this k-mesh its slab shows a gap of 0.27 eV, within which that level is unsure, and the standard errors allow half of it.", "The joined cell has rearranged, moving an atom of H in BaO₂H₂ by 2.3 Å, and another search could end elsewhere.", "Alone, the slab of BaO₂H₂ has rearranged, moving an atom of H by 2.5 Å. Its bare levels are that slab's, and the work is measured against it."]}, "run_times": ["structure search with the learned potential PET-MAD and D3 (200 atoms): 784 s on 16 vCPUs (AMD EPYC).", "r²SCAN+rVV10 potentials and edges of a bulk crystal in our DFT code (40 atoms): 20 s on 16 vCPUs (AMD EPYC).", "HSE06 band edges of a bulk crystal in our DFT code (40 atoms): 34 s on 60 vCPUs (Intel Xeon).", "r²SCAN+rVV10 relaxation of a slab in our DFT code, 7 runs (40 to 200 atoms): 200 to 4,944 s each on 16 vCPUs (Intel Xeon).", "r²SCAN+rVV10 single point of a slab in our DFT code, 2 runs (200 atoms): 1,846 to 2,603 s each on 60 vCPUs (AMD EPYC, Intel Xeon).", "r²SCAN+rVV10 relaxation of a slab in our DFT code (160 atoms): 133 s on 16 vCPUs (Intel Xeon).", "r²SCAN+rVV10 single point of a slab in our DFT code (160 atoms): 477 s on 16 vCPUs (Intel Xeon).", "r²SCAN+rVV10 single point of a slab in our DFT code, 2 runs (40 atoms): 400 to 455 s each on 16 vCPUs (Intel Xeon)."]}